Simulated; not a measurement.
{"series": "Paramagnetic pairs with Sn on a site of Si in silicon, at the charge -1", "what_changes": "its partner (a small v is a vacancy)", "about": "These values are gathered from the members' own records, and the series may have further members that aren't given here. A pair of members is compared in the methods that have both. The methods disagree on it if two put it in opposite orders, each by more than any stated margin, and it's otherwise too close to tell if one is within that margin. Signs are counted likewise. A percentage is null where the mean size is within the margin. Agreement between methods doesn't show that they're right.", "quantities": [{"quantity": "the principal hyperfine coupling of ²⁹Si, for the shell and along the axis where it's largest in HSE06, in MHz", "methods_and_checks": ["These are calculated by DFT in VASP, in HSE06, a dielectric-dependent PBE0, r²SCAN and PBEsol, all at HSE06's static structure, with no spin–orbit coupling. Even in the hybrids, a small isotropic part can be off by tens of per cent or more for that reason, as each record's tests on radicals show. Each cell has one k-point. For the same spin density a coupling goes as 1/S. Against measured couplings, HSE06's median error in size was 7% for nuclei other than transition-metal guests' own, which passed our check, and 39% for those, which missed it: d³ and d⁵ ions were too small, and the d⁷ and d⁸ ions of Co, Ni and Cu too large."], "members": [{"member": "C_i, S = 1/2", "note": "its spin is spread widely. In PBEsol this coupling differs between the one k-point and a mesh by 16% of the larger.", "HSE06": -217.0, "DD-PBE0": -178.0, "r²SCAN": -232.0, "PBEsol": -135.0}, {"member": "Pt_Si, S = 1/2", "note": "its one k-point may be rough; the PAW file's error in its metal's a is large. In PBEsol this coupling differs between the one k-point and a mesh by 59% of the larger.", "HSE06": -221.0, "DD-PBE0": -185.0, "r²SCAN": -200.0, "PBEsol": -66.3}, {"member": "Zn_Si, S = 1/2", "note": "In PBEsol this coupling differs between the one k-point and a mesh by 15% of the larger.", "HSE06": -27.1, "DD-PBE0": -25.4, "r²SCAN": -29.7, "PBEsol": -23.9}, {"member": "v_Si, S = 1/2", "note": "its one k-point may be rough. In PBEsol this coupling differs between the one k-point and a mesh by 21% of the larger.", "HSE06": -188.0, "DD-PBE0": -158.0, "r²SCAN": -189.0, "PBEsol": -132.0}], "agreement": {"margin": 1.0, "all methods": {"on_each_member's_sign": {"agree": 4, "disagree": 0}, "on_each_pair's_order": {"agree": 4, "disagree": 2}}, "DD-PBE0 against HSE06": {"on_each_member's_sign": {"agree": 4, "disagree": 0}, "on_each_pair's_order": {"agree": 6, "disagree": 0}, "mean_difference": 26.7, "mean_absolute_difference_as_percent_of_the_mean_size": 16.3, "mean_absolute_difference_in_changes_between_members_as_percent_of_their_mean_size": 19.3}, "r²SCAN against HSE06": {"on_each_member's_sign": {"agree": 4, "disagree": 0}, "on_each_pair's_order": {"agree": 5, "disagree": 1}, "mean_difference": 0.6, "mean_absolute_difference_as_percent_of_the_mean_size": 6.1, "mean_absolute_difference_in_changes_between_members_as_percent_of_their_mean_size": 17.9}, "PBEsol against HSE06": {"on_each_member's_sign": {"agree": 4, "disagree": 0}, "on_each_pair's_order": {"agree": 4, "disagree": 2}, "mean_difference": 74.0, "mean_absolute_difference_as_percent_of_the_mean_size": 45.3, "mean_absolute_difference_in_changes_between_members_as_percent_of_their_mean_size": 78.7}}}]}